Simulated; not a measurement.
{"material": "Pm-3m LaPd₃(110) on Pnma SrY₂O₄(001)", "family": "metals on semiconductors and insulators", "design": {"substrate": "SrY2O4", "film": "LaPd3", "fit": 1}, "method": "One abrupt interface between two stoichiometric slabs in vacuum, at 0 K, with the film strained to the substrate. Indices are on the axes of each space group's standard setting. Each crystal was relaxed beforehand in r²SCAN+rVV10 in VASP. The learned potential PET-MAD ranked its faces and endings, and with D3 chose the arrangement, and but for magnetic metals and some other magnets set the film's thinning and inner displacements and each slab's far face, which DFT holds as they are. r²SCAN+rVV10 in our DFT code (PAW, 480 eV, dipole correction) relaxed up to 6 Å on each side of the interface, and the same atoms of each slab alone, for up to three pairs of endings. The values are those of the pair with the highest work of separation less the cost of its two cuts, which is the potential's less what the bare slabs gain in DFT. Band edges are those of the unstrained bulk crystals in HSE06, plus any spin–orbit shift from r²SCAN in VASP, lined up by the atoms' potentials in each slab's middle, and followed to the interface along any field there.", "check_against_measurements": {"summary": "The barriers were compared with published measurements on 249 pairs, whatever face was measured and with a pair's two barriers related by its measured gap, and were 0.45 eV off for electrons and 0.53 for holes (root mean square), with the largest misses on wide gaps. Their differences between two substrates under one metal beat predicting none, though for electrons only narrowly without the gaps of over 5 eV, but those between two metals on one substrate didn't: they were 0.44 eV off against 0.38, though 70% of those measured at 0.2 eV or more had the right sign. The works were compared with those of 62 pairs, mostly from liquid drops on ceramics or glass and then raised by 28% (the median by which the solid metals' calculated surface energies exceed their liquids' measured surface tensions), and were 0.76 J/m² too high on average, most of all on nitrides, SiC and diamond, and their differences were worse than predicting none (1.04 against 0.54 J/m²). The dipole is unchecked. Where two metals' barriers were calculated to differ by 0.65 eV or more, the measured difference was typically a third of that, so a ranking of metals is the calculation's, and may not hold in real contacts. The 25 electron barriers that were calculated at 0.6 eV or less, with 1.5 eV or more for holes, were 0.5 eV too low on average. About a fifth of the library was added after this comparison: most of its magnets, ordered alloys and semimetals, every crystal of over 24 atoms, and those with Pr, Nd or a noble gas. Eleven electron barriers with those metals, seven of them Cr's, were then 0.77 eV off, or 0.43 without Cr on BN, which was 2.2 eV too low. Three more were stopped unfinished.", "properties": {"electron barrier": {"bar": "missed, with an error in a change of substrate of 0.63 eV, against a bar of 0.40 and 1.31 for predicting no change", "least_change_taken_as_resolved": "0.65 eV"}, "hole barrier": {"bar": "missed, with an error in a change of substrate of 0.80 eV, against a bar of 0.40 and 1.71 for predicting no change", "least_change_taken_as_resolved": "0.8 eV"}}, "failed": {"a barrier's change between two metals on one substrate": "an error of 0.44 eV, against a bar of 0.40 and 0.38 for predicting no change", "work of separation": "an error in a change of 1.04 J/m², against a bar of 0.45 and 0.54 for predicting no change"}}, "known_limit": "Against measurements of liquid metals on crystals with a gap, this method's works of separation did worse than predicting no change. They are those of ideal, clean faces, and can be many times the measured ones, above all on diamond, SiC and nitrides.", "warnings": ["Only those faces of SrY₂O₄ that have small cells were tried, so it may have one of lower energy.", "Nothing tests how far the two crystals would react in time, or whether this interface could be grown. Other faces, endings or oxygen contents can give very different values."], "caution": "Some of these results are doubtful; see the notes after them.", "substrate": {"formula": "SrY2O4", "space_group": "Pnma", "lattice_lengths_A": [10.03, 3.404, 11.889], "face": "(001)", "cells_in_the_ending": 1, "outer_planes_before_relaxing": "O, O at 0.5 Å, Sr at 0.8 Å, Y₂ at 1.3 Å", "on_the_relaxed_bare_face": "each element's outermost atom lies at a depth of 0.0 Å for O, 0.8 Å for Sr and 0.9 Å for Y", "hse06_gap_eV": 5.3, "r2scan_rvv10_gap_without_spin_orbit_coupling_eV": 4.25, "spin_orbit_coupling_included": true, "bare_ionisation_energy_eV": 6.36, "bare_electron_affinity_eV": 1.06}, "film": {"formula": "LaPd3", "space_group": "Pm-3m", "lattice_lengths_A": [4.184, 4.184, 4.184], "face": "(110)", "cells_in_the_ending": 1, "outer_planes_before_relaxing": "Pd, LaPd at 1.5 Å, Pd₂ at 3.0 Å (the cut goes through a plane of Pd₂, and leaves it partly filled, with Pd)", "on_the_relaxed_bare_face": "each element's outermost atom lies at a depth of 0.0 Å for Pd and 1.2 Å for La", "note": "The lattice lengths are the unstrained crystal's, and the bare levels the strained film's.", "bare_work_function_eV": 3.65}, "fit": "4 cells of LaPd₃(110) on 3 of SrY₂O₄(001), with [1-1-2] along [010], in 102.4 Å² and 232 atoms; the film is strained by +3.8% and −0.4% in the plane and −1.2% along its normal", "values": {"electron_barrier_eV": 1.43, "hole_barrier_eV": 3.87, "work_of_separation_J_per_m2": 1.4, "shortest_distance_across_A": 2.25, "interface_dipole_eV": 1.17}, "standard_errors": {}, "definitions": {"electron_barrier_eV": "The substrate's conduction edge less the Fermi level.", "hole_barrier_eV": "The Fermi level less the substrate's valence edge.", "work_of_separation_J_per_m2": "The energy to part the interface into two relaxed slabs, with the film still strained.", "shortest_distance_across_A": "The shortest distance between an atom of the substrate and one of the film.", "interface_dipole_eV": "How far joining raises the film's levels against the substrate's, from where a common vacuum level puts them."}, "search": ["the learned potential PET-MAD, with D3's dispersion, relaxed 32 placings of 3 pairs of endings, and has a work of separation of 1.58 J/m² for this one", "SrY₂O₄ ends, before relaxing and in one cell of its face, in O, O at 0.5 Å, Sr at 0.8 Å, Y₂ at 1.3 Å", "LaPd₃ ends, before relaxing and in one cell of its face, in Pd, LaPd at 1.5 Å, Pd₂ at 3.0 Å (the cut goes through a plane of Pd₂, and leaves it partly filled, with Pd)"], "other_endings": ["in the same DFT with LaPd₃ ending in Pd₂, LaPd at 1.5 Å, Pd₂ at 3.0 Å, which ranks 0.05 J/m² behind: electron barrier 1.87 eV, hole barrier 3.43 eV, dipole +1.25 eV and work of separation 1.38 J/m², with a bare work function of 4.17 eV for LaPd₃ and Pd–O nearest across (its joined cell's furthest atom, of La, moved 0.84 Å)", "in the same DFT with LaPd₃ ending in LaPd, Pd₂ at 1.5 Å, LaPd at 3.0 Å, which ranks 0.38 J/m² behind: electron barrier 1.10 eV, hole barrier 4.20 eV, dipole +0.64 eV and work of separation 1.04 J/m², with a bare work function of 2.79 eV for LaPd₃ and Pd–O nearest across (its joined cell's furthest atom, of O, moved 0.95 Å)"], "bonding": "shortest distance across 2.25 Å (Pd–O, the film's atom first); contacts within 1.17 times their covalent radii and 0.7 Å of both atoms' shortest: Pd–O 2.0 per nm² at 2.25–2.27 Å, La–O 3.9 per nm² at 2.45–2.69 Å, Pd–Y 2.9 per nm² at 2.96–3.42 Å, Pd–Sr 5.9 per nm² at 2.98–3.70 Å", "structure": {"cell_A": [[-10.211, 0.0, 0.0], [-3.404, -10.03, 0.0], [0.0, 0.0, 48.0]], "symbols": "O O Sr Y Y O O O O Y Y Sr O O O O Sr Y Y O O O O Y Y Sr O O O O Sr Y Y O O O O Y Y Sr O O O O Sr Y Y O O O O Y Y Sr O O O O Sr Y Y O O O O Y Y Sr O O O O Sr Y Y O O O O Y Y Sr O O O O Sr Y Y O O O O Y Y Sr O O O O Sr Y Y O O O O Y Y Sr O O O O Sr Y Y O O O O Y Y Sr O O O O Sr Y Y O O O O Y Y Sr O O O O Sr Y Y O O O O Y Y Sr O O O O Sr Y Y O O O O Y Y Sr O O Pd La Pd Pd Pd La Pd Pd Pd La Pd Pd Pd La Pd Pd Pd La Pd Pd Pd La Pd Pd Pd La Pd Pd Pd La Pd Pd Pd La Pd Pd Pd La Pd Pd Pd La Pd Pd Pd La Pd Pd Pd La Pd Pd Pd La Pd Pd Pd La Pd Pd Pd La Pd Pd", "substrate_atoms": 168, "positions_from_the_learned_potential_A": [[-5.96, -0.32, 6.66], [-7.66, -7.22, 7.25], [-9.36, -2.51, 7.42], [-9.36, -6.04, 7.8], [-7.66, -9.41, 7.59], [-7.66, -4.36, 7.9], [-7.66, -1.49, 8.92], [-9.36, -8.84, 9.28], [-9.36, -5.77, 9.95], [-9.36, -0.79, 10.35], [-7.66, -4.23, 10.34], [-7.66, -7.63, 10.74], [-9.36, -2.95, 11.15], [-7.66, -0.15, 11.59], [-7.66, -5.16, 12.39], [-9.36, -7.91, 12.87], [-7.66, -2.53, 13.18], [-7.66, -9.25, 13.63], [-9.36, -5.79, 13.64], [-9.36, -0.75, 14.04], [-9.36, -3.75, 14.73], [-7.66, -6.28, 15.19], [-7.66, -9.28, 15.88], [-7.66, -4.24, 16.27], [-9.36, -0.78, 16.29], [-9.36, -7.5, 16.74], [-7.66, -2.12, 17.05], [-9.36, -4.87, 17.53], [-9.36, -9.88, 18.33], [-7.66, -7.14, 18.82], [-9.36, -2.48, 19.12], [-9.36, -5.79, 19.57], [-7.66, -9.26, 19.59], [-7.66, -4.26, 19.98], [-7.66, -1.27, 20.67], [-9.36, -8.76, 21.14], [-9.36, -5.77, 21.83], [-9.36, -0.77, 22.22], [-7.66, -4.24, 22.23], [-7.66, -7.55, 22.69], [-9.36, -2.89, 22.99], [-7.66, -0.15, 23.48], [-7.64, -5.18, 24.24], [-9.35, -7.95, 24.78], [-7.66, -2.57, 25.09], [-7.67, -9.31, 25.53], [-9.34, -5.79, 25.45], [-9.36, -0.78, 25.91], [-9.32, -3.78, 26.58], [-7.69, -6.27, 27.05], [-7.73, -9.29, 27.89], [-7.6, -4.33, 28.33], [-9.41, -0.91, 28.08], [-9.38, -7.37, 28.47], [-7.74, -2.16, 28.84], [-9.53, -4.93, 29.37], [-2.55, -0.32, 6.66], [-4.25, -7.22, 7.25], [-5.96, -2.51, 7.42], [-5.96, -6.04, 7.8], [-4.25, -9.41, 7.59], [-4.26, -4.36, 7.9], [-4.26, -1.49, 8.92], [-5.96, -8.84, 9.28], [-5.96, -5.77, 9.95], [-5.96, -0.79, 10.35], [-4.26, -4.23, 10.34], [-4.26, -7.63, 10.74], [-5.96, -2.95, 11.15], [-4.25, -0.15, 11.59], [-4.25, -5.16, 12.39], [-5.96, -7.91, 12.87], [-4.25, -2.53, 13.18], [-4.25, -9.25, 13.63], [-5.96, -5.79, 13.64], [-5.96, -0.75, 14.04], [-5.96, -3.75, 14.73], [-4.25, -6.28, 15.19], [-4.25, -9.28, 15.88], [-4.25, -4.24, 16.27], [-5.96, -0.78, 16.29], [-5.96, -7.5, 16.74], [-4.25, -2.12, 17.05], [-5.96, -4.87, 17.53], [-5.96, -9.88, 18.33], [-4.25, -7.14, 18.82], [-5.96, -2.48, 19.12], [-5.96, -5.79, 19.57], [-4.25, -9.26, 19.59], [-4.25, -4.26, 19.98], [-4.25, -1.27, 20.67], [-5.96, -8.76, 21.14], [-5.96, -5.77, 21.83], [-5.96, -0.77, 22.22], [-4.25, -4.24, 22.23], [-4.25, -7.55, 22.69], [-5.96, -2.89, 22.99], [-4.25, -0.15, 23.48], [-4.27, -5.18, 24.25], [-5.98, -7.94, 24.85], [-4.26, -2.56, 25.13], [-4.26, -9.26, 25.53], [-5.96, -5.77, 25.5], [-5.99, -0.78, 25.93], [-5.99, -3.82, 26.68], [-4.2, -6.37, 26.98], [-4.2, -9.33, 27.86], [-4.2, -4.33, 28.15], [-5.99, -0.89, 28.14], [-5.97, -7.53, 28.3], [-4.26, -2.17, 28.46], [-5.74, -5.36, 29.34], [-9.36, -0.32, 6.66], [-11.06, -7.22, 7.25], [-2.55, -2.51, 7.42], [-2.55, -6.04, 7.8], [-11.06, -9.41, 7.59], [-11.07, -4.36, 7.9], [-0.85, -1.49, 8.92], [-12.77, -8.84, 9.28], [-2.55, -5.77, 9.95], [-2.55, -0.79, 10.35], [-11.06, -4.23, 10.34], [-11.06, -7.63, 10.74], [-2.55, -2.95, 11.15], [-0.85, -0.15, 11.59], [-11.06, -5.16, 12.39], [-12.76, -7.91, 12.87], [-11.06, -2.53, 13.18], [-11.06, -9.25, 13.63], [-2.55, -5.79, 13.64], [-2.55, -0.75, 14.04], [-2.55, -3.75, 14.73], [-11.06, -6.28, 15.19], [-11.06, -9.28, 15.88], [-11.06, -4.24, 16.27], [-2.55, -0.78, 16.29], [-2.55, -7.5, 16.74], [-0.85, -2.12, 17.05], [-2.55, -4.87, 17.53], [-12.76, -9.88, 18.33], [-11.06, -7.14, 18.82], [-2.55, -2.48, 19.12], [-2.55, -5.79, 19.57], [-11.06, -9.26, 19.59], [-11.06, -4.26, 19.98], [-0.85, -1.27, 20.67], [-12.76, -8.76, 21.14], [-2.55, -5.77, 21.83], [-2.55, -0.77, 22.22], [-11.06, -4.24, 22.23], [-11.06, -7.55, 22.69], [-2.55, -2.89, 22.99], [-0.85, -0.15, 23.48], [-11.05, -5.17, 24.24], [-12.77, -7.97, 24.72], [-0.87, -2.52, 25.02], [-11.07, -9.26, 25.51], [-2.56, -5.84, 25.44], [-2.55, -0.76, 26.0], [-2.56, -3.85, 26.52], [-11.06, -6.37, 26.96], [-11.1, -9.32, 27.87], [-11.05, -4.27, 27.93], [-2.55, -0.87, 28.3], [-12.72, -7.47, 28.61], [-0.86, -2.21, 28.67], [-2.48, -5.04, 29.42], [-10.18, -1.95, 41.34], [-2.76, -1.52, 40.45], [-11.22, -4.09, 40.14], [-5.28, -9.02, 38.9], [-10.47, -1.35, 38.75], [-11.27, -3.94, 37.36], [-2.78, -1.41, 37.43], [-10.43, -1.43, 35.93], [-5.32, -8.96, 35.93], [-2.73, -1.41, 34.48], [-11.29, -3.86, 34.39], [-5.28, -8.85, 33.07], [-10.31, -1.45, 33.0], [-11.3, -4.13, 31.2], [-2.43, -1.37, 31.65], [-4.82, -9.19, 30.47], [-10.18, -9.47, 41.34], [-12.98, -9.04, 40.45], [-7.82, -1.59, 40.14], [-12.09, -6.51, 38.9], [-10.47, -8.88, 38.75], [-7.87, -1.43, 37.36], [-13.0, -8.93, 37.43], [-10.43, -8.96, 35.93], [-12.13, -6.45, 35.93], [-12.95, -8.95, 34.48], [-7.88, -1.48, 34.48], [-2.19, -6.09, 33.17], [-10.37, -9.26, 33.05], [-7.91, -1.71, 31.36], [-12.82, -8.51, 31.73], [-10.68, -9.33, 30.29], [-6.78, -6.96, 41.34], [-9.57, -6.53, 40.45], [-7.82, -9.11, 40.14], [-8.69, -4.01, 38.9], [-7.07, -6.37, 38.75], [-7.87, -8.95, 37.36], [-9.59, -6.43, 37.43], [-7.02, -6.45, 35.93], [-8.72, -3.94, 35.93], [-9.62, -6.45, 34.32], [-7.87, -8.97, 34.44], [-8.83, -3.85, 33.1], [-6.96, -6.57, 33.1], [-7.8, -9.11, 31.51], [-10.48, -7.0, 31.56], [-8.3, -5.64, 31.04], [-3.37, -4.45, 41.34], [-6.17, -4.02, 40.45], [-4.41, -6.6, 40.14], [-5.28, -1.5, 38.9], [-3.66, -3.86, 38.75], [-4.46, -6.45, 37.36], [-6.19, -3.92, 37.43], [-3.62, -3.94, 35.93], [-5.32, -1.43, 35.93], [-6.17, -3.96, 34.6], [-4.53, -6.45, 34.49], [-5.36, -1.45, 33.12], [-3.63, -3.74, 32.91], [-4.6, -6.15, 31.39], [-6.29, -3.96, 31.82], [-4.74, -2.08, 30.64]], "relaxed_positions_A": [[-5.96, -0.32, 6.66], [-7.66, -7.22, 7.25], [-9.36, -2.51, 7.42], [-9.36, -6.04, 7.8], [-7.66, -9.41, 7.59], [-7.66, -4.36, 7.9], [-7.66, -1.49, 8.92], [-9.36, -8.84, 9.28], [-9.36, -5.77, 9.95], [-9.36, -0.79, 10.35], [-7.66, -4.23, 10.34], [-7.66, -7.63, 10.74], [-9.36, -2.95, 11.15], [-7.66, -0.15, 11.59], [-7.66, -5.16, 12.39], [-9.36, -7.91, 12.87], [-7.66, -2.53, 13.18], [-7.66, -9.25, 13.63], [-9.36, -5.79, 13.64], [-9.36, -0.75, 14.04], [-9.36, -3.75, 14.73], [-7.66, -6.28, 15.19], [-7.66, -9.28, 15.88], [-7.66, -4.24, 16.27], [-9.36, -0.78, 16.29], [-9.36, -7.5, 16.74], [-7.66, -2.12, 17.05], [-9.36, -4.87, 17.53], [-9.36, -9.88, 18.33], [-7.66, -7.14, 18.82], [-9.36, -2.48, 19.12], [-9.36, -5.79, 19.57], [-7.66, -9.26, 19.59], [-7.66, -4.26, 19.98], [-7.66, -1.27, 20.67], [-9.36, -8.76, 21.14], [-9.36, -5.77, 21.83], [-9.36, -0.77, 22.22], [-7.66, -4.24, 22.23], [-7.66, -7.55, 22.69], [-9.36, -2.89, 22.99], [-7.66, -0.15, 23.48], [-7.63, -5.19, 24.23], [-9.35, -7.94, 24.76], [-7.65, -2.57, 25.1], [-7.67, -9.29, 25.54], [-9.33, -5.79, 25.46], [-9.35, -0.77, 25.92], [-9.32, -3.79, 26.55], [-7.69, -6.26, 27.06], [-7.73, -9.27, 27.85], [-7.59, -4.33, 28.36], [-9.41, -0.87, 28.1], [-9.38, -7.36, 28.49], [-7.75, -2.14, 28.85], [-9.53, -4.92, 29.35], [-2.55, -0.32, 6.66], [-4.25, -7.22, 7.25], [-5.96, -2.51, 7.42], [-5.96, -6.04, 7.8], [-4.25, -9.41, 7.59], [-4.26, -4.36, 7.9], [-4.26, -1.49, 8.92], [-5.96, -8.84, 9.28], [-5.96, -5.77, 9.95], [-5.96, -0.79, 10.35], [-4.26, -4.23, 10.34], [-4.26, -7.63, 10.74], [-5.96, -2.95, 11.15], [-4.25, -0.15, 11.59], [-4.25, -5.16, 12.39], [-5.96, -7.91, 12.87], [-4.25, -2.53, 13.18], [-4.25, -9.25, 13.63], [-5.96, -5.79, 13.64], [-5.96, -0.75, 14.04], [-5.96, -3.75, 14.73], [-4.25, -6.28, 15.19], [-4.25, -9.28, 15.88], [-4.25, -4.24, 16.27], [-5.96, -0.78, 16.29], [-5.96, -7.5, 16.74], [-4.25, -2.12, 17.05], [-5.96, -4.87, 17.53], [-5.96, -9.88, 18.33], [-4.25, -7.14, 18.82], [-5.96, -2.48, 19.12], [-5.96, -5.79, 19.57], [-4.25, -9.26, 19.59], [-4.25, -4.26, 19.98], [-4.25, -1.27, 20.67], [-5.96, -8.76, 21.14], [-5.96, -5.77, 21.83], [-5.96, -0.77, 22.22], [-4.25, -4.24, 22.23], [-4.25, -7.55, 22.69], [-5.96, -2.89, 22.99], [-4.25, -0.15, 23.48], [-4.28, -5.19, 24.24], [-5.98, -7.93, 24.83], [-4.26, -2.55, 25.15], [-4.26, -9.25, 25.53], [-5.95, -5.76, 25.51], [-6.0, -0.76, 25.93], [-5.99, -3.82, 26.66], [-4.19, -6.35, 26.98], [-4.2, -9.3, 27.81], [-4.18, -4.3, 28.15], [-5.99, -0.86, 28.16], [-5.96, -7.52, 28.32], [-4.26, -2.14, 28.38], [-5.71, -5.34, 29.32], [-9.36, -0.32, 6.66], [-11.06, -7.22, 7.25], [-2.55, -2.51, 7.42], [-2.55, -6.04, 7.8], [-11.06, -9.41, 7.59], [-11.07, -4.36, 7.9], [-0.85, -1.49, 8.92], [-12.77, -8.84, 9.28], [-2.55, -5.77, 9.95], [-2.55, -0.79, 10.35], [-11.06, -4.23, 10.34], [-11.06, -7.63, 10.74], [-2.55, -2.95, 11.15], [-0.85, -0.15, 11.59], [-11.06, -5.16, 12.39], [-12.76, -7.91, 12.87], [-11.06, -2.53, 13.18], [-11.06, -9.25, 13.63], [-2.55, -5.79, 13.64], [-2.55, -0.75, 14.04], [-2.55, -3.75, 14.73], [-11.06, -6.28, 15.19], [-11.06, -9.28, 15.88], [-11.06, -4.24, 16.27], [-2.55, -0.78, 16.29], [-2.55, -7.5, 16.74], [-0.85, -2.12, 17.05], [-2.55, -4.87, 17.53], [-12.76, -9.88, 18.33], [-11.06, -7.14, 18.82], [-2.55, -2.48, 19.12], [-2.55, -5.79, 19.57], [-11.06, -9.26, 19.59], [-11.06, -4.26, 19.98], [-0.85, -1.27, 20.67], [-12.76, -8.76, 21.14], [-2.55, -5.77, 21.83], [-2.55, -0.77, 22.22], [-11.06, -4.24, 22.23], [-11.06, -7.55, 22.69], [-2.55, -2.89, 22.99], [-0.85, -0.15, 23.48], [-11.04, -5.2, 24.22], [-12.77, -7.96, 24.7], [-0.86, -2.51, 25.03], [-11.06, -9.25, 25.52], [-2.55, -5.84, 25.44], [-2.55, -0.74, 25.99], [-2.55, -3.85, 26.49], [-11.06, -6.35, 26.96], [-11.1, -9.3, 27.84], [-11.04, -4.25, 27.92], [-2.55, -0.83, 28.28], [-12.73, -7.45, 28.62], [-0.87, -2.17, 28.59], [-2.46, -5.02, 29.4], [-10.19, -1.96, 41.37], [-2.77, -1.53, 40.48], [-11.23, -4.1, 40.17], [-5.29, -9.03, 38.93], [-10.48, -1.36, 38.78], [-11.28, -3.95, 37.4], [-2.79, -1.42, 37.46], [-10.43, -1.44, 35.96], [-5.33, -8.96, 35.96], [-2.75, -1.41, 34.51], [-11.29, -3.88, 34.42], [-5.3, -8.85, 33.09], [-10.32, -1.47, 33.03], [-11.3, -4.15, 31.23], [-2.43, -1.39, 31.65], [-4.82, -9.19, 30.51], [-10.19, -9.48, 41.37], [-12.98, -9.05, 40.48], [-7.83, -1.59, 40.17], [-12.1, -6.52, 38.93], [-10.48, -8.89, 38.78], [-7.87, -1.44, 37.4], [-13.0, -8.94, 37.46], [-10.43, -8.96, 35.96], [-12.14, -6.46, 35.96], [-12.97, -8.97, 34.51], [-7.89, -1.47, 34.5], [-2.2, -6.1, 33.19], [-10.38, -9.25, 33.08], [-7.9, -1.71, 31.38], [-12.81, -8.5, 31.75], [-10.71, -9.33, 30.3], [-6.78, -6.97, 41.37], [-9.58, -6.54, 40.48], [-7.83, -9.12, 40.17], [-8.69, -4.02, 38.93], [-7.07, -6.38, 38.78], [-7.87, -8.96, 37.4], [-9.6, -6.43, 37.46], [-7.03, -6.46, 35.96], [-8.73, -3.95, 35.96], [-9.63, -6.47, 34.38], [-7.88, -8.98, 34.48], [-8.81, -3.84, 33.13], [-6.98, -6.57, 33.13], [-7.81, -9.1, 31.6], [-10.51, -7.03, 31.56], [-8.31, -5.67, 31.08], [-3.38, -4.46, 41.37], [-6.18, -4.03, 40.48], [-4.42, -6.61, 40.17], [-5.29, -1.51, 38.93], [-3.67, -3.87, 38.78], [-4.47, -6.46, 37.4], [-6.2, -3.93, 37.46], [-3.63, -3.95, 35.96], [-5.33, -1.44, 35.96], [-6.18, -3.96, 34.61], [-4.53, -6.46, 34.51], [-5.37, -1.45, 33.1], [-3.65, -3.74, 32.91], [-4.64, -6.11, 31.4], [-6.31, -3.94, 31.8], [-4.73, -2.11, 30.6]], "largest_force_eV_per_A": 0.014}, "notes_on_the_results": {"warnings": ["The joined cell has rearranged, moving an atom of Pd in LaPd₃ by 3.2 Å, and another search could end elsewhere.", "Alone, the slab of LaPd₃ has rearranged, moving an atom of Pd by 3.0 Å, much as in the joined cell. Its bare levels are that slab's, and the work is measured against it."]}, "run_times": ["structure search with the learned potential PET-MAD and D3 (232 atoms): 593 s on 16 vCPUs (AMD EPYC).", "r²SCAN+rVV10 potentials and edges of a bulk crystal in our DFT code (28 atoms): 9 s on 16 vCPUs (AMD EPYC).", "HSE06 band edges of a bulk crystal in our DFT code (28 atoms): 7 s on 60 vCPUs (AMD EPYC).", "r²SCAN+rVV10 relaxation of a slab in our DFT code, 7 runs (64 to 232 atoms): 33 to 2,173 s each on 16 vCPUs (AMD EPYC, Intel Xeon).", "r²SCAN+rVV10 single point of a slab in our DFT code, 3 runs (232 atoms): 576 to 670 s each on 60 vCPUs (Intel Xeon).", "r²SCAN+rVV10 single point of a slab in our DFT code, 4 runs (64 to 168 atoms): 90 to 569 s each on 16 vCPUs (AMD EPYC, Intel Xeon)."]}